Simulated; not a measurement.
{"step": "SiClN(CH3)2* → N(CH3)2* + SiCl*", "face": "C54-TiSi₂(111)", "method": "r²SCAN+rVV10 single points in two plane-wave PAW programs, our DFT code and VASP 6.6.1 (at 600 eV, mostly on its GW or hard potentials, with real-space projectors and from a rough start in RPBE), on a saddle and the minima on its two sides, as rev-vdW-DF2 made them from a learned potential's path. They share the slab of 72 atoms, the k-mesh and the smearing. Both values are without spin, so that they can be compared. rev-vdW-DF2 found no moment at the saddle, though r²SCAN may have a lower, magnetic state. The minima needn't be the lowest states of the reactants and products, and a star marks what is adsorbed. This tests the programs, and says nothing of the functional's own error.", "bonded": {"before": "N to 1 Si; Si to 3 Si and 2 Ti", "top": "N to 1 Si; Si to 3 Si and 2 Ti", "after": "N to 1 Si; Si to 3 Si and 2 Ti"}, "top_above_the_minimum_before_it_eV": {"our DFT code": 0.003, "VASP": 0.002, "difference": "0.001 eV, of values near zero"}, "top_above_the_minimum_after_it_eV": {"our DFT code": 0.716, "VASP": 0.726, "difference": "0.010 eV, 1.4% of their mean size"}, "run_times": ["r²SCAN+rVV10 single point on a slab in our DFT code, with a search for lower electronic states, 3 runs (83 atoms): 160 to 215 s each on 16 vCPUs (AMD EPYC)."]}